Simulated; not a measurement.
{"property": "segregation of a dopant, solute or vacancy to a planar fault", "host": "AlN", "host_structure": "wurtzite", "fault": "I1 stacking fault on (0 0 0 1)", "guest": "B on a site of Al, neutral", "series": ["Guests on sites of Al at the I1 stacking fault on (0 0 0 1) in wurtzite AlN"], "definition": "A segregation energy is that of the cell with the guest at a site, less that with it at the reference, 13.4 Å from the fault's middle. A negative one means that the fault binds the guest. The record is for this charge alone, which needn't be the stable one.", "method": "r²SCAN, with plane waves and PAW, in a fixed periodic cell of 264 sites, in which the faults lie 27 Å apart and the guest 10.8 Å from its images. The learned potential PET-MAD, which knows no charge, relaxed 24 starts, with the guest or its neighbours pushed off each site. r²SCAN relaxed every atom, from each ideal site, shaken and without symmetry. The plane waves faded out smoothly about a cutoff of 510 eV, with Gaussian smearing of 0.01 eV, and energies are taken to zero width. The k-mesh was 2×2×1, shifted off Γ. The DFT code's search for lower electronic states ran on each final structure, and included magnetic ones. HSE06 and PBEsol repeated the main sites as single points on r²SCAN's structures, at 480 and 480 eV. The structures were scaled by 1.002 for PBEsol, which brings the pure host to that functional's own volume. There is no spin–orbit coupling, and no vibration or temperature. Neighbours are listed out to 2.30 Å, or to 1.22 times the nearest one's distance if that is more.", "known_errors": "No segregation energy has been checked against a measurement. Wider or longer cells moved ten guests' energies by 0.003 eV (3%) on average, and at most by 0.019. A search with about three times the starts, and harder shakes, changed one of 32 cases drawn at random by over 0.01 eV: an interstitial H, by 0.08. None of those guests had a lone pair.", "segregation_energy_on_the_site_nearest_the_fault's_middle_eV": {"r2SCAN": 0.068, "HSE06": 0.071, "PBEsol": 0.067}, "agreement": "The methods agree on the sign. They span 0.004, or 6% of their mean size.", "lowest_site_near_the_fault": {"height_ang": -3.45, "segregation_energy_eV": {"r2SCAN": -0.003, "HSE06": -0.003, "PBEsol": -0.003}}, "sites": [{"height_ang": -0.96, "segregation_energy_eV": {"r2SCAN": 0.068, "HSE06": 0.071, "PBEsol": 0.067}, "r2SCAN": {"without_the_guest": {"stacking": "cubic", "neighbours_ang": "3 N at 1.889, 1 N at 1.911", "bader_charge_e": 2.5}, "neighbours_ang": "4 N at 1.679", "move_off_the_site_ang": 0.03, "bader_charge_e": 2.17, "gap_on_a_mesh_that_misses_the_band_edges_eV": 5.19}}, {"height_ang": 1.55, "segregation_energy_eV": {"r2SCAN": 0.014, "HSE06": 0.017, "PBEsol": 0.02}, "r2SCAN": {"without_the_guest": {"stacking": "hexagonal", "neighbours_ang": "3 N at 1.893, 1 N at 1.898", "bader_charge_e": 2.5}, "neighbours_ang": "1 N at 1.663, 3 N at 1.687", "move_off_the_site_ang": 0.02, "bader_charge_e": 2.16, "gap_on_a_mesh_that_misses_the_band_edges_eV": 5.2}}, {"height_ang": -3.45, "segregation_energy_eV": {"r2SCAN": -0.003, "HSE06": -0.003, "PBEsol": -0.003}, "r2SCAN": {"without_the_guest": {"stacking": "hexagonal", "neighbours_ang": "3 N at 1.889, 1 N at 1.899", "bader_charge_e": 2.5}, "neighbours_ang": "1 N at 1.655, 3 N at 1.684", "move_off_the_site_ang": 0.04, "bader_charge_e": 2.18, "gap_on_a_mesh_that_misses_the_band_edges_eV": 5.23}}, {"height_ang": 4.04, "segregation_energy_eV": {"r2SCAN": 0.0}, "r2SCAN": {"without_the_guest": {"stacking": "hexagonal", "neighbours_ang": "3 N at 1.889, 1 N at 1.898", "bader_charge_e": 2.5}, "neighbours_ang": "1 N at 1.654, 3 N at 1.684", "move_off_the_site_ang": 0.04, "bader_charge_e": 2.18, "gap_on_a_mesh_that_misses_the_band_edges_eV": 5.16}}, {"height_ang": 11.52, "segregation_energy_eV": {"r2SCAN": 0.0}, "r2SCAN": {"without_the_guest": {"stacking": "hexagonal", "neighbours_ang": "3 N at 1.889, 1 N at 1.898", "bader_charge_e": 2.5}, "neighbours_ang": "1 N at 1.653, 3 N at 1.684", "move_off_the_site_ang": 0.04, "bader_charge_e": 2.18, "gap_on_a_mesh_that_misses_the_band_edges_eV": 5.22}}, {"height_ang": -13.41, "role": "the reference", "stands_at_eV": 0.0, "r2SCAN": {"without_the_guest": {"stacking": "hexagonal", "neighbours_ang": "3 N at 1.889, 1 N at 1.898", "bader_charge_e": 2.5}, "neighbours_ang": "1 N at 1.653, 3 N at 1.684", "move_off_the_site_ang": 0.04, "bader_charge_e": 2.18, "gap_on_a_mesh_that_misses_the_band_edges_eV": 5.22}}], "change_in_the_fault's_energy_for_each_percent_of_those_sites_mJ_per_m2": {"about": "It's an estimate for dilute guests spread at random, with no segregation. One part sums the energies on the 4 atomic planes of Al nearest the fault, and is uncertain by about 0.4, from the reference alone. The other is from the fault's own stress, as each per cent changes the lattice by −0.16%, taken as alike along all axes.", "r2SCAN": -0.9, "its_parts": {"from_the_sites": 1.5, "from_the_lattice": -2.4}}, "relaxation_volume_at_the_reference_from_the_cell's_pressure_r2SCAN_ang3": -10.0, "clean_fault_r2SCAN": {"energy_mJ_per_m2": 105, "expansion_along_the_normal_ang": 0.036, "volume_for_each_site_ang3": 10.42}, "perfect_crystal_r2SCAN": {"space_group": "P6_3mc (186)", "unstrained_cell_to_which_the_indices_refer": {"a_ang": 3.107, "b_ang": 3.107, "c_ang": 4.979, "alpha": 90.0, "beta": 90.0, "gamma": 120.0}, "bulk_modulus_at_fixed_shape_and_sites_GPa": 211, "unstrained_gap_eV": 4.91}, "structures_r2SCAN": {"about": "The atoms are those nearest the guest, in Å from it, with z along the fault's normal.", "cell_ang": [[9.321, -5.382, 0.0], [0.0, 10.763, 0.0], [-1.554, 0.897, 27.42]], "at_a_height_of_-0.96_ang": ["B 0.000 0.000 0.000", "N 0.000 1.586 -0.550", "N -1.374 -0.793 -0.550", "N 1.374 -0.793 -0.550", "N 0.000 0.000 1.681", "Al -1.532 0.885 2.435", "Al 1.532 0.885 2.435", "Al 0.000 -1.769 2.435", "Al 0.000 1.744 -2.475", "Al -1.510 -0.872 -2.475", "Al 1.510 -0.872 -2.475", "Al 1.536 2.636 -0.019", "Al 3.051 0.012 -0.019", "Al -1.515 -2.648 -0.019", "Al 1.515 -2.648 -0.019", "Al -3.051 0.012 -0.019", "Al -1.536 2.636 -0.019", "N 0.000 0.000 -3.143"], "at_the_reference": ["B 0.000 0.000 0.000", "N 0.000 0.000 1.653", "N 1.376 0.795 -0.558", "N 0.000 -1.589 -0.558", "N -1.376 0.795 -0.558", "Al 1.534 0.886 2.391", "Al 0.000 -1.771 2.391", "Al -1.534 0.886 2.391", "Al 1.511 0.872 -2.484", "Al 0.000 -1.745 -2.484", "Al -1.511 0.873 -2.484", "Al 1.511 2.653 -0.032", "Al 3.053 -0.018 -0.032", "Al -1.542 -2.635 -0.032", "Al 1.542 -2.635 -0.032", "Al -3.053 -0.018 -0.032", "Al -1.511 2.653 -0.032", "N 0.000 0.000 -3.150"]}, "run_times": ["r²SCAN relaxation of the perfect crystal, in the DFT code (4 atoms): 10 s on 8 vCPUs (AMD EPYC).", "r²SCAN relaxation of a fault, with single points of it and of the perfect crystal, in the DFT code (22 atoms): 43 s on 16 vCPUs (AMD EPYC).", "a search of a guest's sites and forms on the learned potential PET-MAD (264 atoms): 187 s on 16 vCPUs (AMD EPYC).", "r²SCAN runs of the wide cell without a guest, in the DFT code, 2 runs (264 atoms): 27 to 72 s each on 16 vCPUs (AMD EPYC, Intel Xeon).", "r²SCAN relaxation and single point of a guest at one site, in the DFT code, 6 runs (264 atoms): 289 to 666 s each on 16 vCPUs (Intel Xeon, Intel Xeon 6975P-C).", "HSE06 single points on r²SCAN's structures, in the DFT code (264 atoms): 68 s on one H100.", "PBEsol search for the perfect crystal's volume, in the DFT code (4 atoms): 4 s on 8 vCPUs (AMD EPYC).", "PBEsol single points on r²SCAN's structures, in the DFT code, 4 runs (264 atoms): 84 to 184 s each on 16 vCPUs (AMD EPYC, AMD EPYC 9755, Intel Xeon, Intel Xeon 6975P-C)."]}